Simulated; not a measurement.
{"material": "Fd-3m La₂Hf₂O₇(110) on P-43m Cu₃VS₄(110)", "family": "junctions of semiconductors and insulators", "design": {"substrate": "Cu3VS4", "film": "La2Hf2O7", "fit": 1}, "method": "One abrupt interface between two stoichiometric slabs in vacuum, at 0 K, with the film strained to the substrate. Indices are on the axes of each space group's standard setting. Each crystal was relaxed beforehand in r²SCAN+rVV10 in VASP. The learned potential PET-MAD ranked its faces and endings, and with D3 chose the arrangement, and but for magnetic metals and some other magnets set the film's thinning and inner displacements and each slab's far face, which DFT holds as they are. r²SCAN+rVV10 in our DFT code (PAW, 480 eV, dipole correction) relaxed up to 6 Å on each side of the interface, and the same atoms of each slab alone, for up to three pairs of endings. The values are those of the pair with the highest work of separation less the cost of its two cuts, which is the potential's less what the bare slabs gain in DFT. Band edges are those of the unstrained bulk crystals in HSE06, plus any spin–orbit shift from r²SCAN in VASP, lined up by the atoms' potentials in each slab's middle, and followed to the interface along any field there.", "check_against_measurements": {"summary": "The valence offsets were compared with published measurements on 103 pairs, whatever face was measured, and the conduction offsets on 40, many of them derived from measured gaps. They were 0.91 and 0.93 eV off (root mean square). Half of the valence offsets were within 0.38 eV, but 19 missed by over 1 eV, and the worst by 3.9 eV. Sorted afterwards, those with a face that is said to be made neutral by a partly filled plane, or with a warning of a field, did no better than predicting no change, and those with a gap of over 6 eV were about 1.2 eV off. The work and the dipole are unchecked. About a fifth of the library was added after this comparison: most of its magnets, ordered alloys and semimetals, every crystal of over 24 atoms, and those with Pr, Nd or a noble gas.", "properties": {"valence offset": {"bar": "missed, with a mean error in a change of 0.92 eV, against a bar of 0.35 and 1.76 for predicting no change", "least_change_taken_as_resolved": "0.95 eV"}, "conduction offset": {"bar": "missed, with a mean error in a change of 0.70 eV, against a bar of 0.35 and 1.42 for predicting no change", "least_change_taken_as_resolved": "0.95 eV"}}}, "known_limit": "Our DFT code often warns that a k-mesh, which is shifted off Γ, lacks the crystal's symmetry. For 107 bulk crystals with that warning, the HSE06 gaps were within 0.1 eV of VASP's. Its effect on the slabs is untested.", "warnings": ["Nothing tests how far the two crystals would react in time, or whether this interface could be grown. Other faces, endings or oxygen contents can give very different values."], "caution": "Some of these results are doubtful; see the notes after them.", "substrate": {"formula": "Cu3VS4", "space_group": "P-43m", "lattice_lengths_A": [5.342, 5.342, 5.342], "face": "(110)", "cells_in_the_ending": 1, "outer_planes_before_relaxing": "CuS, CuVS₂ at 1.9 Å (the cut goes through a plane of Cu₂S₂, and leaves it partly filled, with CuS)", "on_the_relaxed_bare_face": "each element's outermost atom lies at a depth of 0.0 Å for S, 0.3 Å for Cu and 1.8 Å for V", "hse06_gap_eV": 2.0, "r2scan_rvv10_gap_without_spin_orbit_coupling_eV": 1.19, "spin_orbit_coupling_included": true, "bare_ionisation_energy_eV": 5.3, "bare_electron_affinity_eV": 3.3}, "film": {"formula": "La2Hf2O7", "space_group": "Fd-3m", "lattice_lengths_A": [10.736, 10.736, 10.736], "face": "(110)", "cells_in_the_ending": 1, "outer_planes_before_relaxing": "O₂, LaHf at 0.3 Å, O₂ at 0.7 Å, La₂Hf₂O₆ at 2.2 Å (the cut goes through a plane of O₄, and leaves it partly filled, with O₂)", "on_the_relaxed_bare_face": "each element's outermost atom lies at a depth of 0.0 Å for O, 0.2 Å for La and 0.3 Å for Hf", "note": "The lattice lengths are the unstrained crystal's, and the bare levels the strained film's.", "hse06_gap_eV": 5.9, "r2scan_rvv10_gap_without_spin_orbit_coupling_eV": 4.76, "spin_orbit_coupling_included": true, "bare_ionisation_energy_eV": 6.66, "bare_electron_affinity_eV": 0.75}, "fit": "1 cell of La₂Hf₂O₇(110) on 2 of Cu₃VS₄(110), with [1-10] along [1-10], in 80.7 Å² and 206 atoms; the film is strained by −0.5% and −0.5% in the plane and +0.5% along its normal", "values": {"valence_offset_eV": -2.22, "conduction_offset_eV": 1.68, "work_of_separation_J_per_m2": 0.82, "shortest_distance_across_A": 1.88, "interface_dipole_eV": -0.87, "alignment": "straddling (type I), with the lower conduction edge in Cu₃VS₄ and the higher valence edge in Cu₃VS₄"}, "standard_errors": {}, "definitions": {"valence_offset_eV": "The film's valence edge less the substrate's.", "conduction_offset_eV": "The film's conduction edge less the substrate's.", "work_of_separation_J_per_m2": "The energy to part the interface into two relaxed slabs, with the film still strained.", "shortest_distance_across_A": "The shortest distance between an atom of the substrate and one of the film.", "interface_dipole_eV": "How far joining raises the film's levels against the substrate's, from where a common vacuum level puts them."}, "search": ["the learned potential PET-MAD, with D3's dispersion, relaxed 32 placings, and has a work of separation of 0.82 J/m² for this one", "Cu₃VS₄ ends, before relaxing and in one cell of its face, in CuS, CuVS₂ at 1.9 Å (the cut goes through a plane of Cu₂S₂, and leaves it partly filled, with CuS)", "La₂Hf₂O₇ ends, before relaxing and in one cell of its face, in O₂, LaHf at 0.3 Å, O₂ at 0.7 Å, La₂Hf₂O₆ at 2.2 Å (the cut goes through a plane of O₄, and leaves it partly filled, with O₂)"], "other_endings": [], "bonding": "shortest distance across 1.88 Å (O–Cu, the film's atom first); contacts within 1.17 times their covalent radii and 0.7 Å of both atoms' shortest: O–Cu 2.5 per nm² at 1.88–1.90 Å, La–S 3.7 per nm² at 3.05–3.42 Å, La–Cu 1.2 per nm² at 3.58 Å, La–V 1.2 per nm² at 3.71 Å", "structure": {"cell_A": [[0.0, 7.555, 0.0], [-10.684, 0.0, 0.0], [0.0, 0.0, 57.6]], "symbols": "Cu S Cu V S S S Cu Cu S Cu V S S S Cu Cu S Cu V S S S Cu Cu S Cu V S S S Cu Cu S Cu V S S S Cu Cu S Cu V S S S Cu Cu S Cu V S S S Cu Cu S Cu V S S S Cu Cu S Cu V S S S Cu Cu S Cu V S S S Cu Cu S Cu V S S S Cu Cu S Cu V S S S Cu O O La Hf O O La La Hf Hf O O O O O O O O O O La La Hf Hf O O O O La La Hf Hf O O O O O O O O O O La La Hf Hf O O O O La La Hf Hf O O O O O O O O O O La La Hf Hf O O O O La La Hf Hf O O O O O O O O O O La La Hf Hf O O O O La La Hf Hf O O O O O O O O La Hf O O", "substrate_atoms": 96, "positions_from_the_learned_potential_A": [[-2.44, 1.99, 7.53], [-1.39, 0.12, 7.17], [-5.34, 0.02, 8.98], [-2.67, 7.54, 8.97], [-3.98, 1.86, 9.06], [-3.92, 5.79, 8.94], [-1.4, 7.52, 10.78], [-2.71, 5.66, 10.87], [-2.65, 1.87, 10.9], [-1.4, 3.78, 10.98], [-5.34, 3.78, 12.78], [-2.67, 3.78, 12.78], [-3.95, 5.58, 12.78], [-3.95, 1.98, 12.78], [-1.4, 3.78, 14.58], [-2.67, 1.89, 14.67], [-2.67, 5.67, 14.67], [-1.4, 0.0, 14.76], [-5.34, 0.0, 16.56], [-2.67, 0.0, 16.56], [-3.95, 1.8, 16.56], [-3.95, 5.75, 16.56], [-1.4, 0.0, 18.36], [-2.67, 5.67, 18.45], [-2.67, 1.89, 18.45], [-1.4, 3.78, 18.53], [-5.34, 3.78, 20.34], [-2.67, 3.78, 20.34], [-3.95, 5.58, 20.34], [-3.95, 1.98, 20.34], [-1.4, 3.78, 22.14], [-2.67, 1.89, 22.22], [-2.67, 5.67, 22.22], [-1.4, 0.0, 22.31], [-5.34, 7.51, 24.11], [-2.67, 7.55, 24.11], [-3.98, 1.78, 24.06], [-3.92, 5.74, 24.14], [-1.39, 0.05, 25.9], [-2.63, 5.7, 26.05], [-2.7, 1.92, 25.91], [-1.38, 3.78, 26.04], [-5.29, 3.91, 27.88], [-2.68, 3.69, 27.82], [-3.75, 5.64, 28.05], [-4.03, 2.03, 27.74], [-1.49, 3.35, 29.56], [-2.11, 5.53, 29.53], [-7.78, 1.99, 7.53], [-6.73, 0.12, 7.17], [-0.0, 0.02, 8.98], [-8.02, 7.54, 8.97], [-9.32, 1.86, 9.06], [-9.26, 5.79, 8.94], [-6.74, 7.52, 10.78], [-8.06, 5.66, 10.87], [-7.99, 1.87, 10.9], [-6.74, 3.78, 10.98], [0.0, 3.78, 12.78], [-8.01, 3.78, 12.78], [-9.29, 5.58, 12.78], [-9.29, 1.98, 12.78], [-6.74, 3.78, 14.58], [-8.01, 1.89, 14.67], [-8.01, 5.67, 14.67], [-6.74, 0.0, 14.76], [0.0, 0.0, 16.56], [-8.01, 0.0, 16.56], [-9.29, 1.8, 16.56], [-9.29, 5.75, 16.56], [-6.74, 0.0, 18.36], [-8.01, 5.67, 18.45], [-8.01, 1.89, 18.45], [-6.74, 3.78, 18.53], [0.0, 3.78, 20.34], [-8.01, 3.78, 20.34], [-9.29, 5.58, 20.34], [-9.29, 1.98, 20.34], [-6.74, 3.78, 22.14], [-8.01, 1.89, 22.22], [-8.01, 5.67, 22.22], [-6.74, 0.0, 22.31], [-10.68, 0.02, 24.11], [-8.01, 0.01, 24.12], [-9.28, 1.82, 24.13], [-9.29, 5.77, 24.13], [-6.74, 0.02, 25.92], [-8.05, 5.71, 26.04], [-8.0, 1.92, 26.02], [-6.74, 3.84, 26.11], [-10.67, 3.72, 27.85], [-7.96, 3.8, 27.92], [-9.31, 5.61, 27.97], [-9.17, 2.0, 27.99], [-6.66, 3.8, 29.69], [-8.11, 5.51, 29.8], [-0.48, 5.45, 50.43], [-0.49, 1.27, 50.43], [-9.69, 3.38, 50.23], [-10.05, 7.14, 50.09], [-8.53, 1.05, 49.87], [-8.53, 5.67, 49.87], [-1.88, 1.5, 48.46], [-1.88, 5.22, 48.45], [-7.33, 1.38, 48.27], [-7.33, 5.35, 48.27], [-0.26, 3.36, 48.4], [-3.07, 7.14, 48.33], [-6.4, 7.14, 48.36], [-7.74, 3.36, 48.65], [-0.05, 7.14, 48.27], [-3.4, 3.36, 48.34], [-8.57, 1.17, 46.77], [-5.85, 1.82, 46.88], [-5.86, 4.91, 46.87], [-8.57, 5.56, 46.77], [-4.51, 7.14, 46.58], [-10.03, 3.36, 46.34], [-9.94, 7.14, 46.37], [-4.47, 3.36, 46.56], [-0.51, 5.57, 46.08], [-3.2, 4.91, 46.07], [-3.2, 1.81, 46.07], [-0.51, 1.16, 46.08], [-7.21, 5.25, 44.54], [-7.21, 1.47, 44.54], [-1.86, 5.25, 44.54], [-1.86, 1.47, 44.54], [-5.86, 7.14, 44.54], [-8.55, 3.36, 44.54], [-1.0, 3.36, 44.54], [-2.73, 7.14, 44.54], [-5.39, 3.36, 44.54], [-9.02, 7.14, 44.54], [-3.2, 4.92, 42.97], [-0.53, 5.59, 42.98], [-0.53, 1.14, 42.97], [-3.2, 1.81, 42.97], [-9.88, 3.36, 42.63], [-4.53, 7.14, 42.63], [-4.54, 3.36, 42.63], [-9.88, 7.14, 42.63], [-5.87, 1.81, 42.29], [-8.54, 1.14, 42.29], [-8.54, 5.59, 42.29], [-5.87, 4.91, 42.29], [-1.86, 1.47, 40.73], [-1.86, 5.25, 40.73], [-7.21, 1.47, 40.73], [-7.21, 5.25, 40.73], [-0.52, 3.36, 40.73], [-3.21, 7.14, 40.73], [-6.34, 7.14, 40.73], [-8.07, 3.36, 40.73], [-0.05, 7.14, 40.73], [-3.68, 3.36, 40.73], [-8.54, 1.14, 39.16], [-5.87, 1.81, 39.16], [-5.87, 4.92, 39.16], [-8.54, 5.59, 39.16], [-4.53, 7.14, 38.82], [-9.88, 3.36, 38.82], [-9.88, 7.14, 38.82], [-4.53, 3.36, 38.82], [-0.53, 5.58, 38.48], [-3.2, 4.92, 38.48], [-3.2, 1.81, 38.48], [-0.53, 1.14, 38.48], [-7.13, 5.22, 36.94], [-7.12, 1.51, 36.93], [-1.91, 5.26, 36.93], [-1.9, 1.47, 36.92], [-5.84, 7.14, 36.89], [-8.54, 3.36, 36.91], [-1.0, 3.36, 36.92], [-2.7, 7.14, 36.96], [-5.39, 3.36, 36.89], [-9.0, 7.14, 36.93], [-3.23, 4.94, 35.39], [-0.52, 5.58, 35.4], [-0.53, 1.16, 35.36], [-3.21, 1.81, 35.39], [-10.02, 3.38, 35.08], [-4.52, 7.14, 34.84], [-4.45, 3.36, 34.87], [-9.94, 7.14, 35.12], [-5.83, 1.8, 34.58], [-8.56, 1.15, 34.7], [-8.56, 5.55, 34.71], [-5.86, 4.89, 34.58], [-1.87, 1.56, 33.0], [-1.88, 5.26, 33.01], [-7.3, 1.36, 33.22], [-7.33, 5.3, 33.22], [-0.27, 3.46, 33.02], [-3.06, 7.19, 33.15], [-6.4, 7.1, 33.09], [-7.78, 3.33, 32.9], [-10.66, 7.08, 33.2], [-3.41, 3.38, 33.12], [-8.47, 1.03, 31.59], [-8.62, 5.67, 31.62], [-9.54, 3.08, 31.14], [-10.08, 7.2, 31.35], [-0.94, 6.02, 30.89], [-0.4, 1.34, 31.16]], "relaxed_positions_A": [[-2.44, 1.99, 7.53], [-1.39, 0.12, 7.17], [-5.34, 0.02, 8.98], [-2.67, 7.54, 8.97], [-3.98, 1.86, 9.06], [-3.92, 5.79, 8.94], [-1.4, 7.52, 10.78], [-2.71, 5.66, 10.87], [-2.65, 1.87, 10.9], [-1.4, 3.78, 10.98], [-5.34, 3.78, 12.78], [-2.67, 3.78, 12.78], [-3.95, 5.58, 12.78], [-3.95, 1.98, 12.78], [-1.4, 3.78, 14.58], [-2.67, 1.89, 14.67], [-2.67, 5.67, 14.67], [-1.4, 0.0, 14.76], [-5.34, 0.0, 16.56], [-2.67, 0.0, 16.56], [-3.95, 1.8, 16.56], [-3.95, 5.75, 16.56], [-1.4, 0.0, 18.36], [-2.67, 5.67, 18.45], [-2.67, 1.89, 18.45], [-1.4, 3.78, 18.53], [-5.34, 3.78, 20.34], [-2.67, 3.78, 20.34], [-3.95, 5.58, 20.34], [-3.95, 1.98, 20.34], [-1.4, 3.78, 22.14], [-2.67, 1.89, 22.22], [-2.67, 5.67, 22.22], [-1.4, 0.0, 22.31], [-5.34, 7.52, 24.1], [-2.67, 7.55, 24.1], [-3.98, 1.78, 24.06], [-3.92, 5.74, 24.14], [-1.4, 0.04, 25.9], [-2.62, 5.7, 26.04], [-2.72, 1.9, 25.92], [-1.38, 3.77, 26.01], [-5.29, 3.92, 27.85], [-2.68, 3.68, 27.81], [-3.73, 5.65, 28.05], [-4.05, 2.02, 27.74], [-1.45, 3.34, 29.52], [-2.09, 5.49, 29.54], [-7.78, 1.99, 7.53], [-6.73, 0.12, 7.17], [0.0, 0.02, 8.98], [-8.02, 7.54, 8.97], [-9.32, 1.86, 9.06], [-9.26, 5.79, 8.94], [-6.74, 7.52, 10.78], [-8.06, 5.66, 10.87], [-7.99, 1.87, 10.9], [-6.74, 3.78, 10.98], [0.0, 3.78, 12.78], [-8.01, 3.78, 12.78], [-9.29, 5.58, 12.78], [-9.29, 1.98, 12.78], [-6.74, 3.78, 14.58], [-8.01, 1.89, 14.67], [-8.01, 5.67, 14.67], [-6.74, 0.0, 14.76], [0.0, 0.0, 16.56], [-8.01, 0.0, 16.56], [-9.29, 1.8, 16.56], [-9.29, 5.75, 16.56], [-6.74, 0.0, 18.36], [-8.01, 5.67, 18.45], [-8.01, 1.89, 18.45], [-6.74, 3.78, 18.53], [0.0, 3.78, 20.34], [-8.01, 3.78, 20.34], [-9.29, 5.58, 20.34], [-9.29, 1.98, 20.34], [-6.74, 3.78, 22.14], [-8.01, 1.89, 22.22], [-8.01, 5.67, 22.22], [-6.74, 0.0, 22.31], [-10.68, 0.03, 24.11], [-8.01, 0.02, 24.12], [-9.27, 1.83, 24.12], [-9.29, 5.78, 24.13], [-6.73, 0.03, 25.91], [-8.04, 5.72, 26.04], [-7.97, 1.94, 25.99], [-6.73, 3.86, 26.08], [-10.65, 3.71, 27.81], [-7.95, 3.81, 27.89], [-9.3, 5.61, 27.97], [-9.17, 2.01, 27.94], [-6.66, 3.79, 29.66], [-8.09, 5.5, 29.8], [-0.49, 5.45, 50.46], [-0.5, 1.27, 50.46], [-9.7, 3.38, 50.26], [-10.06, 7.15, 50.11], [-8.54, 1.06, 49.89], [-8.54, 5.68, 49.9], [-1.89, 1.51, 48.49], [-1.89, 5.23, 48.48], [-7.34, 1.39, 48.3], [-7.34, 5.35, 48.3], [-0.27, 3.37, 48.43], [-3.08, 7.15, 48.35], [-6.4, 7.15, 48.39], [-7.75, 3.37, 48.67], [-0.05, 7.14, 48.3], [-3.41, 3.37, 48.37], [-8.58, 1.17, 46.8], [-5.86, 1.82, 46.91], [-5.86, 4.92, 46.9], [-8.58, 5.57, 46.8], [-4.52, 7.15, 46.61], [-10.03, 3.37, 46.37], [-9.95, 7.15, 46.4], [-4.48, 3.37, 46.59], [-0.52, 5.58, 46.11], [-3.2, 4.92, 46.1], [-3.21, 1.82, 46.1], [-0.52, 1.16, 46.11], [-7.21, 5.26, 44.57], [-7.21, 1.48, 44.57], [-1.87, 5.26, 44.57], [-1.87, 1.48, 44.57], [-5.87, 7.15, 44.57], [-8.56, 3.37, 44.57], [-1.01, 3.37, 44.57], [-2.74, 7.15, 44.57], [-5.4, 3.37, 44.57], [-9.03, 7.14, 44.57], [-3.21, 4.92, 43.0], [-0.54, 5.59, 43.01], [-0.54, 1.15, 43.0], [-3.2, 1.82, 43.0], [-9.88, 3.37, 42.66], [-4.54, 7.15, 42.66], [-4.54, 3.37, 42.66], [-9.88, 7.15, 42.66], [-5.88, 1.81, 42.32], [-8.55, 1.15, 42.32], [-8.55, 5.6, 42.32], [-5.88, 4.92, 42.32], [-1.87, 1.48, 40.75], [-1.87, 5.26, 40.76], [-7.22, 1.48, 40.76], [-7.21, 5.26, 40.75], [-0.53, 3.37, 40.76], [-3.22, 7.15, 40.76], [-6.35, 7.15, 40.75], [-8.08, 3.37, 40.76], [-0.06, 7.15, 40.76], [-3.69, 3.37, 40.76], [-8.55, 1.15, 39.19], [-5.88, 1.82, 39.19], [-5.88, 4.92, 39.19], [-8.55, 5.59, 39.19], [-4.54, 7.15, 38.85], [-9.89, 3.37, 38.85], [-9.89, 7.15, 38.85], [-4.54, 3.37, 38.85], [-0.54, 5.59, 38.51], [-3.21, 4.92, 38.51], [-3.2, 1.82, 38.51], [-0.54, 1.14, 38.51], [-7.14, 5.23, 36.97], [-7.14, 1.51, 36.96], [-1.92, 5.26, 36.95], [-1.91, 1.48, 36.95], [-5.85, 7.15, 36.91], [-8.54, 3.37, 36.93], [-1.01, 3.37, 36.94], [-2.71, 7.15, 36.98], [-5.39, 3.37, 36.92], [-9.0, 7.15, 36.95], [-3.24, 4.95, 35.41], [-0.55, 5.6, 35.41], [-0.55, 1.16, 35.38], [-3.23, 1.82, 35.42], [-10.02, 3.38, 35.1], [-4.53, 7.15, 34.87], [-4.46, 3.37, 34.9], [-9.95, 7.15, 35.14], [-5.85, 1.81, 34.61], [-8.57, 1.17, 34.71], [-8.59, 5.55, 34.72], [-5.88, 4.9, 34.61], [-1.88, 1.56, 33.03], [-1.88, 5.27, 33.05], [-7.31, 1.37, 33.24], [-7.34, 5.31, 33.25], [-0.28, 3.46, 33.03], [-3.07, 7.2, 33.18], [-6.42, 7.11, 33.13], [-7.78, 3.35, 32.91], [-10.66, 7.09, 33.21], [-3.42, 3.39, 33.14], [-8.49, 1.03, 31.61], [-8.61, 5.69, 31.62], [-9.57, 3.08, 31.16], [-10.09, 7.2, 31.37], [-0.94, 6.01, 30.93], [-0.41, 1.34, 31.17]], "largest_force_eV_per_A": 0.015}, "notes_on_the_results": {"warnings": ["Cu₃VS₄'s bare levels, and so the dipole, are those of its partly filled plane, and may be far from a real surface's. So may the line-up, where the crystals hardly bond.", "La₂Hf₂O₇'s bare levels, and so the dipole, are those of its partly filled plane, and may be far from a real surface's. So may the line-up, where the crystals hardly bond."]}, "run_times": ["structure search with the learned potential PET-MAD and D3 (206 atoms): 503 s on 16 vCPUs (AMD EPYC).", "r²SCAN+rVV10 potentials and edges of a bulk crystal in our DFT code, 2 runs (8 to 22 atoms): 8 to 9 s each on 16 vCPUs (AMD EPYC).", "HSE06 band edges of a bulk crystal in our DFT code (8 atoms): 13 s on 16 vCPUs (AMD EPYC).", "HSE06 band edges of a bulk crystal in our DFT code (22 atoms): 20 s on 60 vCPUs (AMD EPYC).", "r²SCAN+rVV10 relaxation of a slab in our DFT code, 3 runs (96 to 206 atoms): 68 to 927 s each on 16 vCPUs (AMD EPYC, Intel Xeon).", "r²SCAN+rVV10 single point of a slab in our DFT code, 3 runs (96 to 206 atoms): 58 to 601 s each on 16 vCPUs (AMD EPYC, Intel Xeon)."]}